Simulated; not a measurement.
{"material": "C2/c LuNbO₄(110) on P-4m2 HgCdTe₂(100) [zincblende (110)]", "family": "junctions of semiconductors and insulators", "design": {"substrate": "HgCdTe2", "film": "LuNbO4", "fit": 1}, "method": "One abrupt interface between two stoichiometric slabs in vacuum, at 0 K, with the film strained to the substrate. Indices are on the axes of each space group's standard setting. Each crystal was relaxed beforehand in r²SCAN+rVV10 in VASP. The learned potential PET-MAD ranked its faces and endings, and with D3 chose the arrangement, and but for magnetic metals and some other magnets set the film's thinning and inner displacements and each slab's far face, which DFT holds as they are. r²SCAN+rVV10 in our DFT code (PAW, 480 eV, dipole correction) relaxed up to 6 Å on each side of the interface, and the same atoms of each slab alone, for up to three pairs of endings. The values are those of the pair with the highest work of separation less the cost of its two cuts, which is the potential's less what the bare slabs gain in DFT. Band edges are those of the unstrained bulk crystals in HSE06, plus any spin–orbit shift from r²SCAN in VASP, lined up by the atoms' potentials in each slab's middle, and followed to the interface along any field there.", "check_against_measurements": {"summary": "The valence offsets were compared with published measurements on 103 pairs, whatever face was measured, and the conduction offsets on 40, many of them derived from measured gaps. They were 0.91 and 0.93 eV off (root mean square). Half of the valence offsets were within 0.38 eV, but 19 missed by over 1 eV, and the worst by 3.9 eV. Sorted afterwards, those with a face that is said to be made neutral by a partly filled plane, or with a warning of a field, did no better than predicting no change, and those with a gap of over 6 eV were about 1.2 eV off. The work and the dipole are unchecked. About a fifth of the library was added after this comparison: most of its magnets, ordered alloys and semimetals, every crystal of over 24 atoms, and those with Pr, Nd or a noble gas.", "properties": {"valence offset": {"bar": "missed, with a mean error in a change of 0.92 eV, against a bar of 0.35 and 1.76 for predicting no change", "least_change_taken_as_resolved": "0.95 eV"}, "conduction offset": {"bar": "missed, with a mean error in a change of 0.70 eV, against a bar of 0.35 and 1.42 for predicting no change", "least_change_taken_as_resolved": "0.95 eV"}}}, "known_limit": "Where our DFT code holds a lanthanide's 4f shell in the core, it uses pslibrary's PAW files with an added f projector. That projector was set by agreement with VASP, so a repeat in VASP isn't wholly independent.", "warnings": ["Spin–orbit coupling may close or invert HgCdTe₂'s gap, which these edges don't allow for, so they may be out by a few tenths of an eV.", "Under this face, HgCdTe₂'s ordered cell has planes with unlike shares of Hg and Cd, where a random alloy's are alike. So its bare levels and the values belong to this ordering and ending, and needn't be the alloy's.", "The 4f electrons of Lu are held in the core, as for a trivalent atom, by pslibrary's PAW files with an added f projector that was set by agreement with VASP.", "HgCdTe₂ is a small ordered cell, which stands for a crystal whose mixed atoms are usually disordered. Its gap and band edges may differ from a random one's by a few tenths of an eV.", "Nothing tests how far the two crystals would react in time, or whether this interface could be grown. Other faces, endings or oxygen contents can give very different values."], "substrate": {"formula": "HgCdTe2", "space_group": "P-4m2", "lattice_lengths_A": [4.609, 4.609, 6.555], "face": "(100)", "cells_in_the_ending": 1, "outer_planes_before_relaxing": "CdTe, HgTe at 2.3 Å", "on_the_relaxed_bare_face": "each element's outermost atom lies at a depth of 0.0 Å for Te, 0.8 Å for Cd and 2.4 Å for Hg", "hse06_gap_eV": 0.43, "r2scan_rvv10_gap_without_spin_orbit_coupling_eV": 0.29, "spin_orbit_coupling_included": true, "bare_ionisation_energy_eV": 5.1, "bare_electron_affinity_eV": 4.67}, "film": {"formula": "LuNbO4", "space_group": "C2/c", "lattice_lengths_A": [6.954, 10.71, 5.019], "face": "(110)", "cells_in_the_ending": 1, "outer_planes_before_relaxing": "LuO, O₂ at 0.6 Å, Nb at 1.3 Å, O at 1.6 Å", "on_the_relaxed_bare_face": "each element's outermost atom lies at a depth of 0.0 Å for O, 0.5 Å for Lu and 1.2 Å for Nb", "note": "The lattice lengths are the unstrained crystal's, and the bare levels the strained film's.", "hse06_gap_eV": 5.2, "r2scan_rvv10_gap_without_spin_orbit_coupling_eV": 4.1, "spin_orbit_coupling_included": true, "bare_ionisation_energy_eV": 6.59, "bare_electron_affinity_eV": 1.38}, "fit": "3 cells of LuNbO₄(110) on 3 of HgCdTe₂(100), with [1-12] along [001], in 90.6 Å² and 204 atoms; the film is strained by +1.8% and −0.5% in the plane and −0.4% along its normal", "values": {"valence_offset_eV": -2.35, "conduction_offset_eV": 2.42, "work_of_separation_J_per_m2": 0.46, "shortest_distance_across_A": 2.33, "interface_dipole_eV": -0.87, "alignment": "straddling (type I), with the lower conduction edge in HgCdTe₂ and the higher valence edge in HgCdTe₂"}, "standard_errors": {}, "definitions": {"valence_offset_eV": "The film's valence edge less the substrate's.", "conduction_offset_eV": "The film's conduction edge less the substrate's.", "work_of_separation_J_per_m2": "The energy to part the interface into two relaxed slabs, with the film still strained.", "shortest_distance_across_A": "The shortest distance between an atom of the substrate and one of the film.", "interface_dipole_eV": "How far joining raises the film's levels against the substrate's, from where a common vacuum level puts them."}, "search": ["the learned potential PET-MAD, with D3's dispersion, relaxed 32 placings of 2 pairs of endings, and has a work of separation of 0.49 J/m² for this one", "HgCdTe₂ ends, before relaxing and in one cell of its face, in CdTe, HgTe at 2.3 Å", "LuNbO₄ ends, before relaxing and in one cell of its face, in LuO, O₂ at 0.6 Å, Nb at 1.3 Å, O at 1.6 Å", "HgCdTe₂'s indices are on its ordered cell's axes, and its (100) is the (110) face of its parent zincblende"], "other_endings": ["in the same DFT with HgCdTe₂ ending in HgTe, CdTe at 2.3 Å, which ranks 0.08 J/m² behind: valence offset −1.62 eV, conduction offset +3.15 eV, dipole −0.25 eV and work of separation 0.37 J/m², with a bare ionisation energy of 5.21 eV for HgCdTe₂ and O–Hg nearest across (its joined cell's furthest atom, of Hg, moved 0.73 Å)"], "bonding": "shortest distance across 2.33 Å (O–Cd, the film's atom first); contacts within 1.17 times their covalent radii and 0.7 Å of both atoms' shortest: O–Cd 2.2 per nm² at 2.33–2.34 Å, Lu–Te 2.2 per nm² at 3.06–3.20 Å, Lu–Cd 1.1 per nm² at 3.78 Å", "structure": {"cell_A": [[0.0, 6.555, 0.0], [-13.827, 0.0, 0.0], [0.0, 0.0, 56.0]], "symbols": "Hg Te Cd Te Hg Te Cd Te Hg Te Cd Te Hg Te Cd Te Hg Te Cd Te Hg Te Cd Te Hg Te Cd Te Hg Te Cd Te Hg Te Cd Te Hg Te Cd Te Hg Te Cd Te Hg Te Cd Te Hg Te Cd Te Hg Te Cd Te Hg Te Cd Te O Lu O O Nb O O Nb O O Lu O O Lu O O Nb O O Nb O O Lu O O Lu O O Nb O O Nb O O Lu O O Lu O O Nb O O Nb O O Lu O O Lu O O Nb O O Nb O O Lu O O Lu O O Nb O O Nb O O Lu O O Lu O O Nb O O Nb O O Lu O O Lu O O Nb O O Nb O O Lu O O Lu O O Nb O O Nb O O Lu O O Lu O O Nb O O Nb O O Lu O O Lu O O Nb O O Nb O O Lu O O Lu O O Nb O O Nb O O Lu O", "substrate_atoms": 60, "positions_from_the_learned_potential_A": [[-9.22, 6.11, 8.28], [-6.92, 4.78, 7.48], [-6.91, 3.36, 9.92], [-9.22, 1.7, 10.02], [-9.22, 0.0, 12.3], [-6.91, 4.91, 12.3], [-6.91, 3.28, 14.61], [-9.22, 1.65, 14.61], [-9.22, 0.0, 16.91], [-6.91, 4.91, 16.91], [-6.91, 3.28, 19.22], [-9.22, 1.65, 19.22], [-9.22, 0.0, 21.52], [-6.91, 4.91, 21.52], [-6.91, 3.28, 23.83], [-9.22, 1.65, 23.83], [-9.3, 6.34, 25.94], [-6.91, 4.88, 26.19], [-7.05, 3.1, 28.37], [-9.23, 1.35, 28.31], [-4.61, 6.11, 8.28], [-2.31, 4.78, 7.48], [-2.3, 3.36, 9.92], [-4.61, 1.7, 10.02], [-4.61, 0.0, 12.3], [-2.3, 4.91, 12.3], [-2.3, 3.28, 14.61], [-4.61, 1.65, 14.61], [-4.61, 0.0, 16.91], [-2.3, 4.91, 16.91], [-2.3, 3.28, 19.22], [-4.61, 1.65, 19.22], [-4.61, 0.0, 21.52], [-2.3, 4.91, 21.52], [-2.3, 3.28, 23.83], [-4.61, 1.65, 23.83], [-4.67, 0.02, 26.16], [-2.24, 5.12, 25.96], [-2.27, 2.96, 27.6], [-4.6, 1.71, 28.49], [-0.0, 6.11, 8.28], [-11.52, 4.78, 7.48], [-11.52, 3.36, 9.92], [-13.82, 1.7, 10.02], [0.0, 0.0, 12.3], [-11.52, 4.91, 12.3], [-11.52, 3.28, 14.61], [0.0, 1.65, 14.61], [0.0, 0.0, 16.91], [-11.52, 4.91, 16.91], [-11.52, 3.28, 19.22], [0.0, 1.65, 19.22], [0.0, 0.0, 21.52], [-11.52, 4.91, 21.52], [-11.52, 3.28, 23.83], [0.0, 1.65, 23.83], [-13.57, 0.13, 26.18], [-11.55, 4.72, 26.28], [-11.53, 2.91, 28.57], [-0.14, 1.49, 28.53], [-12.39, 4.21, 48.52], [-7.18, 1.92, 48.0], [-8.78, 3.41, 47.93], [-10.94, 1.78, 47.6], [-8.24, 5.12, 47.27], [-5.41, 1.36, 46.91], [-8.12, 1.41, 46.25], [-9.84, 2.2, 46.1], [-11.78, 3.29, 45.67], [-9.26, 3.8, 45.23], [-6.34, 0.91, 44.83], [-10.58, 1.04, 44.85], [-8.01, 1.86, 43.64], [-7.67, 4.14, 43.66], [-4.77, 1.27, 43.24], [-11.44, 3.99, 42.94], [-8.9, 0.77, 42.45], [-10.57, 1.5, 42.13], [-8.67, 3.56, 41.73], [-10.34, 4.3, 41.4], [-7.79, 1.08, 40.91], [-5.23, 1.62, 40.62], [-6.97, 3.1, 40.21], [-11.16, 3.21, 40.15], [-8.68, 4.03, 39.08], [-8.26, 6.33, 39.02], [-9.99, 1.26, 38.62], [-7.44, 1.8, 38.32], [-9.51, 2.94, 37.83], [-11.18, 3.67, 37.51], [-4.67, 1.37, 37.1], [-6.34, 2.11, 36.78], [-8.4, 3.25, 36.29], [-10.45, 1.61, 35.99], [-12.19, 3.08, 35.56], [-7.2, 1.02, 35.55], [-9.26, 6.27, 34.43], [-8.9, 1.99, 34.37], [-10.64, 3.42, 33.88], [-8.1, 3.99, 33.61], [-10.01, 5.11, 33.22], [-7.15, 1.51, 32.91], [-9.85, 1.54, 32.3], [-11.65, 2.12, 31.94], [-9.02, 5.42, 31.66], [-11.3, 3.64, 30.76], [-8.17, 0.88, 31.14], [-7.43, 3.12, 30.67], [-3.17, 2.02, 48.52], [-11.79, 6.29, 48.0], [-13.39, 1.22, 47.93], [-1.72, 6.15, 47.6], [-12.85, 2.93, 47.27], [-10.02, 5.73, 46.91], [-12.73, 5.78, 46.25], [-0.63, 0.02, 46.1], [-2.56, 1.11, 45.67], [-0.04, 1.62, 45.23], [-10.95, 5.28, 44.83], [-1.36, 5.41, 44.85], [-12.62, 6.23, 43.64], [-12.28, 1.96, 43.66], [-9.38, 5.64, 43.24], [-2.22, 1.81, 42.94], [-13.51, 5.14, 42.45], [-1.35, 5.87, 42.13], [-13.28, 1.38, 41.73], [-1.12, 2.12, 41.4], [-12.4, 5.45, 40.91], [-9.84, 5.99, 40.62], [-11.58, 0.92, 40.21], [-1.94, 1.02, 40.15], [-13.29, 1.85, 39.08], [-12.87, 4.14, 39.02], [-0.77, 5.63, 38.62], [-12.04, 6.17, 38.32], [-0.29, 0.76, 37.83], [-1.96, 1.49, 37.51], [-9.28, 5.74, 37.1], [-10.95, 6.48, 36.78], [-13.01, 1.07, 36.29], [-1.22, 5.97, 36.0], [-2.97, 0.91, 35.59], [-11.78, 5.38, 35.53], [-0.07, 4.0, 34.41], [-13.51, 6.3, 34.37], [-1.37, 1.23, 34.06], [-12.66, 1.71, 33.57], [-0.86, 2.84, 33.17], [-11.77, 5.67, 32.88], [-0.65, 5.85, 32.32], [-2.45, 6.43, 32.0], [-13.55, 3.25, 31.71], [-1.9, 1.61, 31.41], [-12.79, 5.26, 31.13], [-12.08, 0.78, 30.81], [-7.78, 6.39, 48.52], [-2.57, 4.11, 48.0], [-4.17, 5.59, 47.93], [-6.33, 3.97, 47.6], [-3.63, 0.75, 47.27], [-0.8, 3.54, 46.91], [-3.51, 3.6, 46.25], [-5.23, 4.39, 46.1], [-7.17, 5.48, 45.67], [-4.65, 5.99, 45.23], [-1.73, 3.1, 44.83], [-5.97, 3.22, 44.85], [-3.4, 4.05, 43.64], [-3.06, 6.33, 43.66], [-0.17, 3.46, 43.24], [-6.83, 6.18, 42.94], [-4.29, 2.95, 42.45], [-5.96, 3.68, 42.13], [-4.06, 5.75, 41.73], [-5.73, 6.49, 41.4], [-3.18, 3.26, 40.91], [-0.63, 3.8, 40.62], [-2.36, 5.29, 40.21], [-6.55, 5.39, 40.15], [-4.07, 6.22, 39.08], [-3.65, 1.96, 39.02], [-5.38, 3.45, 38.62], [-2.83, 3.98, 38.32], [-4.9, 5.13, 37.83], [-6.57, 5.86, 37.51], [-0.06, 3.55, 37.1], [-1.73, 4.29, 36.78], [-3.79, 5.44, 36.29], [-5.84, 3.8, 36.0], [-7.56, 5.29, 35.6], [-2.61, 3.19, 35.58], [-4.68, 1.84, 34.43], [-4.28, 4.14, 34.4], [-6.03, 5.6, 33.97], [-3.47, 6.12, 33.63], [-5.47, 0.7, 33.19], [-2.55, 3.64, 32.97], [-5.22, 3.67, 32.33], [-6.98, 4.31, 32.02], [-4.35, 1.04, 31.73], [-6.54, 5.98, 31.31], [-3.51, 3.05, 31.16], [-2.92, 5.19, 30.74]], "relaxed_positions_A": [[-9.22, 6.11, 8.28], [-6.92, 4.78, 7.48], [-6.91, 3.36, 9.92], [-9.22, 1.7, 10.02], [-9.22, 0.0, 12.3], [-6.91, 4.91, 12.3], [-6.91, 3.28, 14.61], [-9.22, 1.65, 14.61], [-9.22, 0.0, 16.91], [-6.91, 4.91, 16.91], [-6.91, 3.28, 19.22], [-9.22, 1.65, 19.22], [-9.22, 0.0, 21.52], [-6.91, 4.91, 21.52], [-6.91, 3.28, 23.83], [-9.22, 1.65, 23.83], [-9.3, 6.34, 25.94], [-6.91, 4.87, 26.2], [-7.05, 3.07, 28.37], [-9.24, 1.33, 28.33], [-4.61, 6.11, 8.28], [-2.31, 4.78, 7.48], [-2.3, 3.36, 9.92], [-4.61, 1.7, 10.02], [-4.61, 0.0, 12.3], [-2.3, 4.91, 12.3], [-2.3, 3.28, 14.61], [-4.61, 1.65, 14.61], [-4.61, 0.0, 16.91], [-2.3, 4.91, 16.91], [-2.3, 3.28, 19.22], [-4.61, 1.65, 19.22], [-4.61, 0.0, 21.52], [-2.3, 4.91, 21.52], [-2.3, 3.28, 23.83], [-4.61, 1.65, 23.83], [-4.65, -0.01, 26.15], [-2.21, 5.13, 25.96], [-2.32, 2.95, 27.59], [-4.61, 1.68, 28.5], [-0.0, 6.11, 8.28], [-11.52, 4.78, 7.48], [-11.52, 3.36, 9.92], [-13.82, 1.7, 10.02], [0.0, 0.0, 12.3], [-11.52, 4.91, 12.3], [-11.52, 3.28, 14.61], [0.0, 1.65, 14.61], [0.0, 0.0, 16.91], [-11.52, 4.91, 16.91], [-11.52, 3.28, 19.22], [0.0, 1.65, 19.22], [0.0, 0.0, 21.52], [-11.52, 4.91, 21.52], [-11.52, 3.28, 23.83], [0.0, 1.65, 23.83], [-13.55, 0.19, 26.22], [-11.57, 4.73, 26.29], [-11.53, 2.89, 28.59], [-0.18, 1.51, 28.58], [-12.37, 4.21, 48.46], [-7.15, 1.92, 47.94], [-8.75, 3.41, 47.88], [-10.92, 1.78, 47.54], [-8.22, 5.12, 47.22], [-5.39, 1.35, 46.86], [-8.1, 1.41, 46.19], [-9.82, 2.2, 46.05], [-11.76, 3.29, 45.61], [-9.24, 3.8, 45.17], [-6.32, 0.91, 44.78], [-10.56, 1.04, 44.79], [-7.99, 1.86, 43.59], [-7.64, 4.14, 43.61], [-4.75, 1.27, 43.19], [-11.41, 3.99, 42.89], [-8.87, 0.76, 42.39], [-10.55, 1.49, 42.08], [-8.65, 3.56, 41.67], [-10.32, 4.3, 41.35], [-7.77, 1.07, 40.85], [-5.21, 1.62, 40.56], [-6.95, 3.1, 40.16], [-11.14, 3.21, 40.1], [-8.66, 4.03, 39.03], [-8.24, 6.32, 38.96], [-9.97, 1.26, 38.57], [-7.41, 1.79, 38.27], [-9.48, 2.94, 37.77], [-11.16, 3.67, 37.45], [-4.65, 1.37, 37.05], [-6.31, 2.11, 36.72], [-8.37, 3.25, 36.23], [-10.44, 1.61, 35.94], [-12.18, 3.08, 35.52], [-7.18, 1.01, 35.5], [-9.24, 6.27, 34.42], [-8.88, 1.99, 34.35], [-10.62, 3.42, 33.89], [-8.09, 3.99, 33.61], [-10.02, 5.11, 33.21], [-7.16, 1.52, 32.9], [-9.84, 1.52, 32.3], [-11.65, 2.1, 31.94], [-9.04, 5.42, 31.65], [-11.3, 3.64, 30.78], [-8.17, 0.87, 31.16], [-7.45, 3.1, 30.67], [-3.15, 2.02, 48.46], [-11.76, 6.29, 47.94], [-13.36, 1.22, 47.88], [-1.7, 6.15, 47.54], [-12.82, 2.93, 47.22], [-10.0, 5.72, 46.86], [-12.71, 5.78, 46.19], [-0.6, 0.01, 46.05], [-2.54, 1.1, 45.61], [-0.02, 1.62, 45.17], [-10.92, 5.28, 44.78], [-1.34, 5.41, 44.79], [-12.6, 6.23, 43.59], [-12.25, 1.95, 43.61], [-9.36, 5.64, 43.19], [-2.2, 1.8, 42.89], [-13.48, 5.13, 42.39], [-1.33, 5.86, 42.08], [-13.26, 1.38, 41.67], [-1.1, 2.12, 41.35], [-12.38, 5.44, 40.85], [-9.82, 5.99, 40.56], [-11.56, 0.92, 40.16], [-1.92, 1.02, 40.1], [-13.27, 1.84, 39.03], [-12.85, 4.14, 38.96], [-0.75, 5.63, 38.57], [-12.02, 6.16, 38.27], [-0.26, 0.75, 37.77], [-1.94, 1.48, 37.45], [-9.26, 5.74, 37.05], [-10.92, 6.48, 36.72], [-12.98, 1.06, 36.23], [-1.21, 5.97, 35.95], [-2.95, 0.9, 35.54], [-11.76, 5.38, 35.49], [-0.05, 4.01, 34.4], [-13.49, 6.3, 34.34], [-1.35, 1.22, 34.05], [-12.65, 1.71, 33.57], [-0.87, 2.84, 33.18], [-11.79, 5.66, 32.87], [-0.63, 5.85, 32.31], [-2.44, 6.42, 32.0], [-13.55, 3.24, 31.71], [-1.91, 1.61, 31.4], [-12.79, 5.24, 31.14], [-12.09, 0.77, 30.81], [-7.76, 6.39, 48.46], [-2.54, 4.1, 47.94], [-4.15, 5.59, 47.88], [-6.31, 3.96, 47.54], [-3.61, 0.75, 47.22], [-0.78, 3.54, 46.86], [-3.49, 3.6, 46.19], [-5.21, 4.38, 46.05], [-7.15, 5.47, 45.61], [-4.63, 5.99, 45.17], [-1.71, 3.1, 44.78], [-5.95, 3.22, 44.79], [-3.38, 4.04, 43.59], [-3.03, 6.32, 43.61], [-0.14, 3.45, 43.19], [-6.8, 6.17, 42.89], [-4.27, 2.95, 42.39], [-5.94, 3.68, 42.08], [-4.04, 5.75, 41.67], [-5.71, 6.49, 41.35], [-3.16, 3.26, 40.85], [-0.6, 3.8, 40.56], [-2.34, 5.29, 40.16], [-6.53, 5.39, 40.1], [-4.05, 6.21, 39.03], [-3.63, 1.95, 38.96], [-5.36, 3.44, 38.57], [-2.8, 3.98, 38.27], [-4.87, 5.12, 37.77], [-6.55, 5.85, 37.45], [-0.04, 3.55, 37.05], [-1.7, 4.29, 36.72], [-3.77, 5.43, 36.23], [-5.83, 3.8, 35.95], [-7.55, 5.29, 35.56], [-2.59, 3.19, 35.53], [-4.66, 1.85, 34.41], [-4.26, 4.14, 34.37], [-6.0, 5.6, 33.98], [-3.45, 6.12, 33.63], [-5.47, 0.71, 33.19], [-2.56, 3.65, 32.96], [-5.22, 3.67, 32.32], [-6.98, 4.29, 32.02], [-4.35, 1.04, 31.73], [-6.56, 5.98, 31.33], [-3.51, 3.04, 31.18], [-2.92, 5.18, 30.74]], "largest_force_eV_per_A": 0.035}, "run_times": ["structure search with the learned potential PET-MAD and D3 (204 atoms): 401 s on 16 vCPUs (AMD EPYC).", "r²SCAN+rVV10 potentials and edges of a bulk crystal in our DFT code (4 atoms): 4 s on 16 vCPUs (AMD EPYC).", "HSE06 band edges of a bulk crystal in our DFT code (4 atoms): 8 s on 16 vCPUs (AMD EPYC).", "r²SCAN+rVV10 potentials and edges of a bulk crystal in our DFT code (12 atoms): 8 s on 16 vCPUs (AMD EPYC).", "HSE06 band edges of a bulk crystal in our DFT code (12 atoms): 42 s on 16 vCPUs (AMD EPYC).", "r²SCAN+rVV10 relaxation of a slab in our DFT code, 2 runs (204 atoms): 2,425 to 3,947 s each on 60 vCPUs (Intel Xeon).", "r²SCAN+rVV10 single point of a slab in our DFT code, 2 runs (204 atoms): 652 to 694 s each on 60 vCPUs (Intel Xeon).", "r²SCAN+rVV10 relaxation of a slab in our DFT code, 2 runs (60 atoms): 148 to 230 s each on 16 vCPUs (AMD EPYC, Intel Xeon).", "r²SCAN+rVV10 single point of a slab in our DFT code, 2 runs (60 atoms): 81 to 84 s each on 16 vCPUs (AMD EPYC, Intel Xeon).", "r²SCAN+rVV10 relaxation of a slab in our DFT code (144 atoms): 1,523 s on 16 vCPUs (Intel Xeon).", "r²SCAN+rVV10 single point of a slab in our DFT code (144 atoms): 529 s on 16 vCPUs (Intel Xeon)."]}